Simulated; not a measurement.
{"series": "Single impacts of Ar on a rearranged form of amorphous Al₂O₃ with F, along the normal, aimed at a point 0.1 Å from the middle of the widest gap between the top atoms", "what_changes": "the impact's energy", "about": "These values are gathered from the members' own records, and the series may have further members that aren't given here. A pair of members is compared in the methods that have both. The methods disagree on it if two put it in opposite orders, each by more than any stated margin, and it's otherwise too close to tell if one is within that margin. Signs are counted likewise. A percentage is null where the mean size is within the margin. Agreement between methods doesn't show that they're right.", "quantities": [{"quantity": "the share of its energy that the projectile takes away, in %", "methods_and_checks": ["Each value is from one trajectory of a neutral atom into a slab at rest, by Born–Oppenheimer dynamics in VASP in the functional that is named. It hasn't been checked against measurements. The periodic cells are small, which can change what leaves and the damage. Such cells were tested against much larger ones with Ar, on a learned potential. Where either cell lost an atom off its top, both lost as many in about 70%. The counts of broken bonds differed by 28% of their mean. Bonds are judged by distance."], "members": [{"member": "15 eV", "note": "In r²SCAN: The Ar is reflected, and keeps 1.88 eV (12.5% of its energy). Nothing else leaves within 209 fs. No bond is left broken or new.", "r²SCAN": 12.5}, {"member": "25 eV", "note": "In r²SCAN: The Ar is reflected, and keeps 2.03 eV (8.1% of its energy). Nothing else leaves within 260 fs. No bond is left broken or new.", "r²SCAN": 8.1}, {"member": "35 eV", "note": "In r²SCAN: The Ar is reflected, and keeps 2.15 eV (6.1% of its energy). Nothing else leaves within 282 fs. Once relaxed, atoms of the slab that have moved by over 1 Å: 2 Al and 2 O (the deepest began 4.0 Å beneath the host's top), of which 1 took a like atom's place. The furthest move is 2.59 Å. Bonds between its remaining atoms that are broken: 6 Al–O and 1 Al–F. New ones: 7 Al–O (1.75 to 2.21 Å).", "r²SCAN": 6.1}, {"member": "50 eV", "note": "In r²SCAN: The Ar is reflected, and keeps 1.97 eV (3.9% of its energy). Nothing else leaves within 264 fs. The impact reaches the slab's back, so the slab wasn't relaxed. Its own record lists a doubt.", "r²SCAN": 3.9}]}, {"quantity": "the projectile's greatest depth beneath the host's highest atom, in Å", "methods_and_checks": ["Each value is from one trajectory of a neutral atom into a slab at rest, by Born–Oppenheimer dynamics in VASP in the functional that is named. It hasn't been checked against measurements."], "members": [{"member": "15 eV", "r²SCAN": 0.0}, {"member": "25 eV", "r²SCAN": 0.2}, {"member": "35 eV", "r²SCAN": 0.34}, {"member": "50 eV", "note": "Its own record lists a doubt.", "r²SCAN": 0.57}]}, {"quantity": "the greatest kinetic energy of any of the slab's atoms, in eV", "methods_and_checks": ["Each value is from one trajectory of a neutral atom into a slab at rest, by Born–Oppenheimer dynamics in VASP in the functional that is named. It hasn't been checked against measurements."], "members": [{"member": "15 eV", "r²SCAN": 3.9}, {"member": "25 eV", "r²SCAN": 8.08}, {"member": "35 eV", "r²SCAN": 13.02}, {"member": "50 eV", "note": "Its own record lists a doubt.", "r²SCAN": 21.05}]}, {"quantity": "the potential energy at the step with the greatest force on the projectile, in eV", "methods_and_checks": ["Single points in VASP on structures from one r²SCAN trajectory for each member, counted from the slab at rest and the projectile far away. All the methods share those structures, and what an impact leaves is partly chance, so their agreement doesn't make a jump between members a trend. No such energy has been checked against a measurement."], "members": [{"member": "15 eV", "r²SCAN": 9.17, "r²SCAN+rVV10": 9.02, "PBEsol": 8.79, "RPBE": 9.94}, {"member": "25 eV", "r²SCAN": 13.52, "r²SCAN+rVV10": 13.37, "PBEsol": 13.01, "RPBE": 14.27}, {"member": "35 eV", "r²SCAN": 18.55, "r²SCAN+rVV10": 18.4, "PBEsol": 17.91, "RPBE": 19.3}, {"member": "50 eV", "note": "Its own record lists a doubt.", "r²SCAN": 25.35, "r²SCAN+rVV10": 25.2, "PBEsol": 24.55, "RPBE": 26.08}], "agreement": {"margin": 0.2, "all methods": {"on_each_member's_sign": {"agree": 4, "disagree": 0}, "on_each_pair's_order": {"agree": 6, "disagree": 0}}, "r²SCAN+rVV10 against r²SCAN": {"on_each_member's_sign": {"agree": 4, "disagree": 0}, "on_each_pair's_order": {"agree": 6, "disagree": 0}, "mean_difference": -0.15, "mean_absolute_difference_as_percent_of_the_mean_size": 0.9, "mean_absolute_difference_in_changes_between_members_as_percent_of_their_mean_size": 0.0}, "PBEsol against r²SCAN": {"on_each_member's_sign": {"agree": 4, "disagree": 0}, "on_each_pair's_order": {"agree": 6, "disagree": 0}, "mean_difference": -0.583, "mean_absolute_difference_as_percent_of_the_mean_size": 3.5, "mean_absolute_difference_in_changes_between_members_as_percent_of_their_mean_size": 2.6}, "RPBE against r²SCAN": {"on_each_member's_sign": {"agree": 4, "disagree": 0}, "on_each_pair's_order": {"agree": 6, "disagree": 0}, "mean_difference": 0.75, "mean_absolute_difference_as_percent_of_the_mean_size": 4.5, "mean_absolute_difference_in_changes_between_members_as_percent_of_their_mean_size": 0.2}}}]}